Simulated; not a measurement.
{"film": "amorphous In–Ga oxide (In:Ga = 1:5)", "defect": "one added Cl", "series": "Added Cl atoms in amorphous In–Ga oxide (In:Ga = 1:5), from site to site", "method": "Plane-wave PAW DFT in our DFT code, at the one k-point (¼, ¼, ¼) and at the film's own fixed lattice. r²SCAN found the structures, with the middle of a smooth cutoff at 330 eV in the searches and then at 540 eV. HSE06, DD-PBE0 and HISS are single points at those structures, at 510 eV. DD-PBE0 has 1/ε∞ = 0.298 of exact exchange, by the film's calculated ε∞, and HISS is a double range-separated hybrid. An even number of electrons was relaxed without spin, and then tested for a lower magnetic state in r²SCAN, but not in the hybrids. \"HSE06, relaxed\" is no single point, but has each structure converged again in HSE06. At each charge DFT relaxed starting structures about the site. Where a first round of those gave a form of the wanted sort, with an even number of electrons, a learned potential proposed more. The lowest form of that sort was taken, which needn't be the lowest in the cell. Where hops were searched, it then settled, step by step, into any lower minimum that it reaches with its charge kept, either over less than 0.2 eV or, if that minimum is no hop away, by a way no higher than its lowest hop. The film wasn't annealed about it. Only the ion Cl⁻ was searched, between the film's atoms or in the place of an O that it pushes out. The first starts lay within about 3.5 Å of the chosen O, and were followed wherever they relaxed to. A hop moves the defect by over 1.5 Å, or changes which anions are bonded to each other. It keeps its charge all the way, and in r²SCAN has a barrier back of at least 0.15 eV. Ways on which the charge leaves for a band weren't aimed at, and don't count. A move of under 2.5 Å counts only if the ion both loses a metal and gains one. Changing places with an O was hardly searched. A hop may only cross the void that it's in, and leaving that can take several times as much, so the lowest doesn't show how mobile it is. A hop's barrier is r²SCAN's highest saddle over the start, with no zero-point energy or correction for images. Where it has several, those within 0.1 eV of that one were tested too, and some lower ones, as where its prefactor is large. Its rate adds the waiting time over any of them that lengthens the wait by a quarter or more in some method. An untested one may still be the slowest. A rate is along that one way, and counts no time in any minimum but the start. A hop's end may fall further. A single hop may be undone, so these aren't the activation energies of diffusion. Climbing-image nudged elastic bands (NEBs) ran towards the likeliest neighbouring minima. A saddle was sought at each hump, and any that converged was relaxed down both sides, until saddles, or NEBs with no hump, joined the two ends, or a few rounds had run. The lowest hops found are given, with each sort of end in turn. Rates are from harmonic transition-state theory with quantum modes and no thermal expansion, times Skodje and Truhlar's tunnelling factor for a parabolic barrier. A prefactor is one saddle's rate divided by exp(−barrier/kT), so it includes the zero-point energy, which the barrier leaves out. Every method's rate has r²SCAN's prefactor, in which any other mode within 15 cm⁻¹ of zero counts as 15. The modes are the whole cell's, at the lower cutoff. Structures and charges are r²SCAN's. A way that was still unjoined after a few rounds of NEBs was dropped, unless those put it under every joined hop, in which case more were run. In, Ga and Zn count as bonded to O, F or N within 2.65, 2.35 and 2.5 Å, and to Cl within 0.35 more. Two anions are bonded within 2.1 Å, or 2.3 with Cl. A metal's count of O leaves out an added O₂. Its bond to O is broken or made if it passes that length by 0.15 Å on both sides.", "film's_making": "The film is modelled by 8 cubic, periodic and stoichiometric cells of 180 atoms, with no surface and no hydrogen of their own. A learned potential cooled each from a melt, at 10 K/ps from 1,900 to 700 K, at no pressure. r²SCAN relaxed the cells to zero pressure, though a cube keeps a shear stress of about 1 GPa, and aged them: it put a vacancy (neutral, and +2) or a proton at each O, or a hydride beside each metal atom, relaxed, undid that and relaxed again, and kept any form that was over 0.04 eV lower with no O–O or metal–metal bond. A wider search can still find lower ones. A sputtered or ALD film isn't made so, and its structure may differ.", "known_errors": "At 14 sites of seven such defects in two compositions, r²SCAN's search was repeated with about twice the starts and paths. Two, of F and Cl in an O's place, found lower starts and hadn't ended. Of the others' 14 lowest barriers, eight stayed within 0.05 eV, and six fell, by 3 to 23%, so a lower hop is often missed. Converged again in cells four times as large, in r²SCAN at the lower cutoff, 13 barriers moved by 0.06 eV (root mean square; 4% of their mean), and one of them by about 20%. Another, which moves 26 atoms, didn't converge there. At the same structures, 94 r²SCAN barriers, none of them O₂'s, differed in VASP by 0.05 eV (root mean square; 4% of their mean), and the oxide ion's by 9%. Against the RPA at the same structures, 131 barriers of F, Cl, N₂ and the oxide ion differed by 8% in r²SCAN, 4% in HSE06, 5% in DD-PBE0 and 14% in HISS (root mean squares, over their mean of 1.3 eV). These defects' prefactors weren't tested, and nor was the harmonic approximation.", "lab_check": "We know of no measured barrier or rate that is surely this defect's, so these values are unchecked.", "cell": {"atoms": "In12 Ga60 O108", "side_Å": 12.96, "film's_density_g/cm³": 5.5}, "site": "cell 5, site 147, an O that was chosen at random, apart from its cell's others", "charges": [{"charge": "−1", "start": {"it_is": "a chloride ion", "its_anions": [{"atom": "Cl", "its_metals_(and_how_many_O_each_has)": "In at 2.52 Å (5 O), Ga at 2.66 Å (4 O)", "Bader_charge_e": -0.68}]}, "search": "42 relaxations at neighbouring places, 36 NEBs and 39 saddles, some of which may be the same", "hops": [{"hop": "Cl moves to another place", "its_move_Å": 2.05, "its_metals": {"kept": "none", "lost": "InGa", "gained": "In3"}, "saddles_on_the_way": 1, "film's_change": {"furthest_move": "O by 2.45 Å", "move_over_0.5_Å": "4 O and 1 Cl", "bonds_broken": "1 In–O", "bonds_made": "1 Ga–O"}, "saddle": {"its_unstable_mode_moves_most": "O", "its_anions": [{"atom": "Cl", "its_metals_(and_how_many_O_each_has)": "In at 2.57 Å (5 O), In at 2.87 Å (5 O)", "Bader_charge_e": -0.7}], "moving_O's_metals": "In at 1.98 Å (5 O), In at 2.03 Å (5 O), In at 2.10 Å (6 O)", "atoms_within_3.5_Å_of_the_moving_O_xyz": "O 0.00 0.00 0.00; In -0.05 -1.75 -0.92; In 1.30 1.52 0.30; In -1.20 -0.22 1.71; O -0.43 1.90 1.54; O -1.84 -1.79 0.27; Cl 2.39 -1.62 0.60; O 2.59 0.89 -1.23; O -1.66 -0.89 -2.37; O 0.16 1.96 -2.43; O 1.26 -1.66 -2.55; Ga -1.17 0.76 -3.03; O 2.29 1.47 2.12; Ga -3.11 -1.20 -0.88", "imaginary_wavenumber_cm⁻¹": 58}, "end": {"it_is": "a chloride ion", "its_anions": [{"atom": "Cl", "its_metals_(and_how_many_O_each_has)": "In at 2.54 Å (5 O), In at 2.82 Å (5 O), In at 2.98 Å (5 O)", "Bader_charge_e": -0.69}]}, "end_over_the_start_eV": {"r²SCAN": -0.23, "HSE06": -0.25, "DD-PBE0": -0.28, "HISS": -0.32, "HSE06, relaxed": -0.24}, "barrier_eV": {"r²SCAN": 0.49, "HSE06": 0.55, "DD-PBE0": 0.57, "HISS": 0.62, "HSE06, relaxed": 0.56}, "barrier's_range_across_methods": {"eV": 0.13, "percent_of_their_mean": 23}, "zero-point_change_eV": -0.03, "rates": {"100 °C": {"prefactor_THz": 11.0, "log10_of_the_rate_per_second": {"r²SCAN": 6.3, "HSE06": 5.6, "DD-PBE0": 5.3, "HISS": 4.6, "HSE06, relaxed": 5.4}, "range_in_decades": 1.8}, "250 °C": {"prefactor_THz": 10.0, "log10_of_the_rate_per_second": {"r²SCAN": 8.2, "HSE06": 7.7, "DD-PBE0": 7.5, "HISS": 7.0, "HSE06, relaxed": 7.6}, "range_in_decades": 1.3}, "400 °C": {"prefactor_THz": 9.8, "log10_of_the_rate_per_second": {"r²SCAN": 9.3, "HSE06": 8.8, "DD-PBE0": 8.7, "HISS": 8.3, "HSE06, relaxed": 8.8}, "range_in_decades": 1.0}}}, {"hop": "Cl moves to another place", "its_move_Å": 3.25, "its_metals": {"kept": "none", "lost": "InGa", "gained": "InGa"}, "saddles_on_the_way": 5, "film's_change": {"furthest_move": "Cl by 3.25 Å", "move_over_0.5_Å": "1 Cl, 4 In, 7 Ga and 11 O", "bonds_broken": "5 In–O and 9 Ga–O", "bonds_made": "5 In–O and 13 Ga–O"}, "saddle": {"its_unstable_mode_moves_most": "Cl", "its_anions": [{"atom": "Cl", "its_metals_(and_how_many_O_each_has)": "Ga at 2.42 Å (4 O), Ga at 2.45 Å (3 O), In at 2.63 Å (5 O)", "Bader_charge_e": -0.67}], "atoms_within_3.5_Å_of_the_moving_Cl_xyz": "Cl 0.00 0.00 0.00; Ga 1.80 -0.72 1.44; Ga 0.31 1.30 -2.05; In -2.53 0.74 0.04; O -1.88 0.14 -1.90; O 1.54 1.03 2.08; O 0.86 -0.34 -2.66; O -1.68 0.92 2.08; O 2.06 -1.98 -0.02; Ga 2.20 -1.02 -1.61; Ga -0.84 -1.39 -2.63; O 3.02 0.44 -0.72; O 0.73 -1.73 2.52; O 1.32 2.65 -1.32; O -2.93 -1.32 0.97; Ga -0.07 1.75 2.87", "imaginary_wavenumber_cm⁻¹": 91}, "end": {"it_is": "a chloride ion", "its_anions": [{"atom": "Cl", "its_metals_(and_how_many_O_each_has)": "Ga at 2.26 Å (4 O), In at 2.54 Å (5 O)", "Bader_charge_e": -0.65}]}, "end_over_the_start_eV": {"r²SCAN": 1.24, "HSE06": 1.44, "DD-PBE0": 1.52, "HISS": 1.7, "HSE06, relaxed": 1.46}, "barrier_eV": {"r²SCAN": 1.55, "HSE06": 1.72, "DD-PBE0": 1.81, "HISS": 2.0, "HSE06, relaxed": 1.74}, "barrier's_range_across_methods": {"eV": 0.45, "percent_of_their_mean": 25}, "zero-point_change_eV": -0.13, "rates": {"100 °C": {"prefactor_THz": 1800.0, "log10_of_the_rate_per_second": {"r²SCAN": -5.7, "HSE06": -7.9, "DD-PBE0": -9.2, "HISS": -11.7, "HSE06, relaxed": -8.2}, "range_in_decades": 6.0}, "250 °C": {"prefactor_THz": 1100.0, "log10_of_the_rate_per_second": {"r²SCAN": 0.1, "HSE06": -1.5, "DD-PBE0": -2.4, "HISS": -4.2, "HSE06, relaxed": -1.7}, "range_in_decades": 4.3}, "400 °C": {"prefactor_THz": 870.0, "log10_of_the_rate_per_second": {"r²SCAN": 3.3, "HSE06": 2.1, "DD-PBE0": 1.4, "HISS": 0.0, "HSE06, relaxed": 1.9}, "range_in_decades": 3.3}}, "notes": ["Much of the cell rearranges on the way, so its barrier and prefactor may depend strongly on the cell's size."]}], "barriers_of_the_other_hops_that_were_found,_in_r²SCAN_at_the_lower_cutoff_eV": [1.57, 1.9, 1.92], "notes": ["While its hops were searched, it settled 0.13 eV under the first search's lowest form, in r²SCAN, and they start from there.", "r²SCAN's search also met a minimum 0.23 eV under the start, with the defect 2.0 Å away and 5 of the atoms moved by over 0.5 Å."]}], "note_on_the_runs": "A run of rough relaxations has up to four, with the time of all and the steps of the longest.", "run_times": ["rough r²SCAN relaxations of a search, in our DFT code, 12 runs (181 atoms): 135 to 1,696 s each on 4 vCPUs (AMD EPYC, Intel Xeon).", "rough r²SCAN bands, with their saddles and descents, in our DFT code, 36 runs (181 atoms): 428 to 5,331 s each on 4 vCPUs (AMD EPYC, Intel Xeon).", "r²SCAN saddle search and single point, in our DFT code, 2 runs (181 atoms): 393 to 545 s each on 8 vCPUs (AMD EPYC, Intel Xeon).", "single points in HSE06, DD-PBE0, HISS, with the search for lower states, in our DFT code, 4 runs (181 atoms): 48 to 87 s each on one H100.", "HSE06 saddle search and single point, in our DFT code, 2 runs (181 atoms): 34 to 40 s each on one H100.", "r²SCAN relaxation and single point, in our DFT code, 2 runs (181 atoms): 477 to 478 s each on 8 vCPUs (AMD EPYC, Intel Xeon).", "HSE06 relaxation and single point, in our DFT code, 2 runs (181 atoms): 22 to 26 s each on one H100.", "the whole cell's rough r²SCAN force constants, by finite differences, in our DFT code, 3 runs (181 atoms): 192 to 223 s each on one H100."]}